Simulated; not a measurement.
{"material": "Fm-3m Co(100) on Fd-3m CoAl₂O₄(100)", "family": "metals on semiconductors and insulators", "design": {"substrate": "CoAl2O4", "film": "Co Fm-3m", "fit": 1}, "method": "One abrupt interface between two stoichiometric slabs in vacuum, at 0 K, with the film strained to the substrate. Indices are on the axes of each space group's standard setting. Each crystal was relaxed beforehand in r²SCAN+rVV10 in VASP. The learned potential PET-MAD ranked its faces and endings, and with D3 chose the arrangement, and but for magnetic metals and some other magnets set the film's thinning and inner displacements and each slab's far face, which DFT holds as they are. r²SCAN+rVV10 in our DFT code (PAW, 480 eV, dipole correction) relaxed up to 6 Å on each side of the interface, and the same atoms of each slab alone, for up to three pairs of endings. The values are those of the pair with the highest work of separation less the cost of its two cuts, which is the potential's less what the bare slabs gain in DFT. Band edges are those of the unstrained bulk crystals in HSE06, plus any spin–orbit shift from r²SCAN in VASP, lined up by the atoms' potentials in each slab's middle, and followed to the interface along any field there.", "check_against_measurements": {"summary": "The barriers were compared with published measurements on 249 pairs, whatever face was measured and with a pair's two barriers related by its measured gap, and were 0.45 eV off for electrons and 0.53 for holes (root mean square), with the largest misses on wide gaps. Their differences between two substrates under one metal beat predicting none, though for electrons only narrowly without the gaps of over 5 eV, but those between two metals on one substrate didn't: they were 0.44 eV off against 0.38, though 70% of those measured at 0.2 eV or more had the right sign. The works were compared with those of 62 pairs, mostly from liquid drops on ceramics or glass and then raised by 28% (the median by which the solid metals' calculated surface energies exceed their liquids' measured surface tensions), and were 0.76 J/m² too high on average, most of all on nitrides, SiC and diamond, and their differences were worse than predicting none (1.04 against 0.54 J/m²). The dipole is unchecked. Where two metals' barriers were calculated to differ by 0.65 eV or more, the measured difference was typically a third of that, so a ranking of metals is the calculation's, and may not hold in real contacts. The 25 electron barriers that were calculated at 0.6 eV or less, with 1.5 eV or more for holes, were 0.5 eV too low on average. About a fifth of the library was added after this comparison: most of its magnets, ordered alloys and semimetals, every crystal of over 24 atoms, and those with Pr, Nd or a noble gas. Eleven electron barriers with those metals, seven of them Cr's, were then 0.77 eV off, or 0.43 without Cr on BN, which was 2.2 eV too low. Three more were stopped unfinished.", "properties": {"electron barrier": {"bar": "missed, with an error in a change of substrate of 0.63 eV, against a bar of 0.40 and 1.31 for predicting no change", "least_change_taken_as_resolved": "0.65 eV"}, "hole barrier": {"bar": "missed, with an error in a change of substrate of 0.80 eV, against a bar of 0.40 and 1.71 for predicting no change", "least_change_taken_as_resolved": "0.8 eV"}}, "failed": {"a barrier's change between two metals on one substrate": "an error of 0.44 eV, against a bar of 0.40 and 0.38 for predicting no change", "work of separation": "an error in a change of 1.04 J/m², against a bar of 0.45 and 0.54 for predicting no change"}}, "warnings": ["HSE06 can miss a magnet's gap by over 1 eV. It makes those of iron(III)'s and chromium(III)'s oxides too wide, and those of manganese(II)'s compounds too narrow.", "Only one relative direction of the two magnets' spins was tried.", "Nothing tests how far the two crystals would react in time, or whether this interface could be grown. Other faces, endings or oxygen contents can give very different values."], "caution": "Some of these results are doubtful; see the notes after them.", "substrate": {"formula": "CoAl2O4", "space_group": "Fd-3m", "lattice_lengths_A": [8.068, 8.068, 8.068], "face": "(100)", "cells_in_the_ending": 1, "outer_planes_before_relaxing": "AlO₂, Co at 1.1 Å, Al₂O₄ at 2.1 Å (the cut goes through a plane of Al₂O₄, and leaves it partly filled, with AlO₂)", "on_the_relaxed_bare_face": "each element's outermost atom lies at a depth of 0.0 Å for O, 0.6 Å for Al and 1.1 Å for Co", "space_group_note": "The group is that without the spins. The cell was relaxed in a magnetic order of lower symmetry.", "hse06_gap_eV": 5.09, "r2scan_rvv10_gap_without_spin_orbit_coupling_eV": 2.26, "spin_orbit_coupling_included": false, "bare_ionisation_energy_eV": 7.89, "bare_electron_affinity_eV": 2.81}, "film": {"formula": "Co", "space_group": "Fm-3m", "lattice_lengths_A": [3.502, 3.502, 3.502], "face": "(100)", "cells_in_the_ending": 1, "outer_planes_before_relaxing": "Co, Co at 1.8 Å", "note": "The lattice lengths are the unstrained crystal's, and the bare levels the strained film's.", "bare_work_function_eV": 4.37}, "fit": "5 cells of Co(100) on 1 of CoAl₂O₄(100), with [031] along [011], in 32.5 Å² and 98 atoms; the film is strained by +3.0% and +3.0% in the plane and −3.3% along its normal", "values": {"electron_barrier_eV": 2.92, "hole_barrier_eV": 2.17, "work_of_separation_J_per_m2": 2.04, "shortest_distance_across_A": 1.95, "interface_dipole_eV": -1.36}, "standard_errors": {}, "definitions": {"electron_barrier_eV": "The substrate's conduction edge less the Fermi level.", "hole_barrier_eV": "The Fermi level less the substrate's valence edge.", "work_of_separation_J_per_m2": "The energy to part the interface into two relaxed slabs, with the film still strained.", "shortest_distance_across_A": "The shortest distance between an atom of the substrate and one of the film.", "interface_dipole_eV": "How far joining raises the film's levels against the substrate's, from where a common vacuum level puts them."}, "search": ["the learned potential PET-MAD, with D3's dispersion, relaxed 30 placings of 2 pairs of endings, and has a work of separation of 2.34 J/m² for this one", "CoAl₂O₄ ends, before relaxing and in one cell of its face, in AlO₂, Co at 1.1 Å, Al₂O₄ at 2.1 Å (the cut goes through a plane of Al₂O₄, and leaves it partly filled, with AlO₂)", "the potential has no spin, and was given Zn in place of Co and Ni in place of Co", "in the search, ferromagnetic Co kept its bulk's structure throughout"], "other_endings": ["in the same DFT with CoAl₂O₄ ending in another arrangement of the same planes, which ranks 0.29 J/m² behind: electron barrier 1.57 eV, hole barrier 3.52 eV, dipole +0.00 eV and work of separation 1.74 J/m², with a bare ionisation energy of 7.89 eV for CoAl₂O₄ and Co–O nearest across (its joined cell's furthest atom, of Al, moved 0.39 Å; less sure, for a rearranged bare slab)"], "bonding": "shortest distance across 1.95 Å (Co–O, the film's atom first); contacts within 1.17 times their covalent radii and 0.7 Å of both atoms' shortest: Co–O 12.3 per nm² at 1.95–2.04 Å, Co–Al 6.1 per nm² at 2.41–2.45 Å, Co–Co 3.1 per nm² at 2.59 Å", "magnetism": ["bulk CoAl₂O₄ is antiferromagnetic, with 2.6 µB on Co, which came lowest from 2 collinear starts in VASP's r²SCAN before it was relaxed, by 16 meV for each magnetic atom; longer and non-collinear orders weren't tried, and the real crystal's may differ", "in our DFT code's spheres, which differ from VASP's, its magnetic atoms nearest the interface have 2.2 µB on Co, against 2.4 µB on Co at the bare face; inside the slab they have 2.4 µB on Co", "CoAl₂O₄'s cells are counted as magnetic ones, and its slab's moments needn't cancel", "with spins started as in the bulk, the joined cell has 68.2 µB, and its parts 69.2"], "moments_of_the_structures_atoms_bohr_magnetons": [0.11, 0.0, 0.01, 2.35, -0.05, -0.06, -0.0, -0.0, 0.05, 0.07, -2.4, 0.06, 0.05, 0.0, 0.0, -0.06, -0.06, 2.42, -0.06, -0.06, 0.0, 0.0, 0.06, 0.06, -2.42, 0.06, 0.06, 0.0, 0.0, -0.06, -0.06, 2.42, -0.06, -0.06, -0.0, 0.0, 0.06, 0.06, -2.42, 0.06, 0.06, 0.0, 0.0, -0.06, -0.06, 2.42, -0.06, -0.06, -0.0, -0.0, 0.05, 0.06, -2.39, 0.05, 0.04, 0.0, -0.0, -0.04, -0.06, 2.23, 0.06, -0.01, 0.12, 2.07, 1.94, 1.98, 1.94, 1.96, 1.89, 2.1, 2.07, 1.93, 1.97, 1.96, 1.96, 1.94, 2.09, 2.07, 1.93, 1.97, 1.96, 1.97, 1.95, 1.99, 2.07, 1.94, 1.97, 1.95, 1.98, 1.96, 1.92, 2.07, 1.94, 1.97, 1.95, 1.97, 1.93, 1.89], "structure": {"cell_A": [[5.705, 0.0, 0.0], [0.0, 5.705, 0.0], [0.0, 0.0, 43.2]], "symbols": "O Al O Co O O Al Al O O Co O O Al Al O O Co O O Al Al O O Co O O Al Al O O Co O O Al Al O O Co O O Al Al O O Co O O Al Al O O Co O O Al Al O O Co O Al O Co Co Co Co Co Co Co Co Co Co Co Co Co Co Co Co Co Co Co Co Co Co Co Co Co Co Co Co Co Co Co Co Co Co Co", "substrate_atoms": 63, "positions_from_the_learned_potential_A": [[1.22, 5.29, 6.58], [5.59, 4.46, 7.16], [4.21, 3.5, 7.07], [2.37, 5.66, 7.97], [0.08, 4.18, 8.93], [5.66, 1.71, 8.88], [1.32, 2.84, 9.22], [4.19, 2.88, 8.79], [2.76, 1.58, 9.0], [2.74, 4.11, 9.16], [5.69, 0.15, 10.0], [4.08, 2.84, 10.86], [1.58, 2.82, 11.01], [2.86, 4.28, 11.02], [2.87, 1.42, 11.02], [1.58, 0.01, 11.13], [4.12, 0.0, 11.12], [5.63, 2.85, 12.04], [2.85, 1.26, 12.92], [2.85, 4.44, 12.92], [4.28, 5.7, 13.04], [1.43, 5.7, 13.04], [0.0, 4.44, 13.15], [0.0, 1.26, 13.15], [2.85, 2.85, 14.04], [1.26, 5.7, 14.94], [4.44, 5.7, 14.94], [-0.0, 1.43, 15.05], [-0.0, 4.28, 15.05], [4.44, 2.85, 15.17], [1.26, 2.85, 15.17], [2.85, 5.7, 16.06], [5.7, 4.12, 16.95], [5.7, 1.59, 16.95], [1.43, 2.85, 17.07], [4.28, 2.85, 17.07], [2.85, 1.59, 17.19], [2.85, 4.12, 17.19], [-0.0, 5.7, 18.08], [4.12, 2.85, 18.97], [1.59, 2.85, 18.97], [2.85, 4.28, 19.09], [2.85, 1.43, 19.09], [1.59, 5.7, 19.2], [4.12, 5.7, 19.2], [5.7, 2.79, 20.08], [2.85, 1.26, 21.0], [2.85, 4.44, 20.98], [4.28, 0.01, 21.12], [1.42, 0.01, 21.09], [5.7, 4.42, 21.15], [5.7, 1.24, 21.25], [2.76, 2.87, 22.05], [1.28, 5.63, 23.01], [4.46, 5.62, 23.04], [0.06, 1.36, 23.25], [0.03, 4.2, 22.96], [4.43, 2.82, 23.26], [1.2, 2.83, 23.18], [2.83, 0.19, 24.23], [0.0, 1.23, 25.11], [3.49, 2.6, 24.76], [2.76, 4.16, 25.08], [0.53, 0.07, 36.62], [5.67, 4.06, 34.93], [0.53, 0.07, 33.23], [5.67, 4.06, 31.54], [0.53, 0.07, 29.85], [5.67, 4.06, 28.15], [0.53, 0.07, 26.46], [1.68, 3.49, 36.62], [1.11, 1.78, 34.93], [1.68, 3.49, 33.23], [1.11, 1.78, 31.54], [1.68, 3.49, 29.85], [1.11, 1.78, 28.15], [1.68, 3.49, 26.46], [3.96, 4.63, 36.62], [3.39, 2.92, 34.93], [3.96, 4.63, 33.23], [3.39, 2.92, 31.54], [3.96, 4.63, 29.85], [3.39, 2.92, 28.15], [3.96, 4.63, 26.46], [5.1, 2.35, 36.62], [4.53, 0.64, 34.93], [5.1, 2.35, 33.23], [4.53, 0.64, 31.54], [5.1, 2.35, 29.85], [4.53, 0.64, 28.15], [5.1, 2.35, 26.46], [2.82, 1.21, 36.62], [2.25, 5.2, 34.93], [2.82, 1.21, 33.23], [2.25, 5.2, 31.54], [2.82, 1.21, 29.85], [2.25, 5.2, 28.15], [2.82, 1.21, 26.46]], "relaxed_positions_A": [[1.22, 5.29, 6.58], [5.59, 4.46, 7.16], [4.21, 3.5, 7.07], [2.37, 5.66, 7.97], [0.08, 4.18, 8.93], [5.66, 1.71, 8.88], [1.32, 2.84, 9.22], [4.19, 2.88, 8.79], [2.76, 1.58, 9.0], [2.74, 4.11, 9.16], [5.69, 0.15, 10.0], [4.08, 2.84, 10.86], [1.58, 2.82, 11.01], [2.86, 4.28, 11.02], [2.87, 1.42, 11.02], [1.58, 0.01, 11.13], [4.12, 0.0, 11.12], [5.63, 2.85, 12.04], [2.85, 1.26, 12.92], [2.85, 4.44, 12.92], [4.28, 5.7, 13.04], [1.43, 5.7, 13.04], [0.0, 4.44, 13.15], [0.0, 1.26, 13.15], [2.85, 2.85, 14.04], [1.26, 5.7, 14.94], [4.44, 5.7, 14.94], [0.0, 1.43, 15.05], [0.0, 4.28, 15.05], [4.44, 2.85, 15.17], [1.26, 2.85, 15.17], [2.85, 5.7, 16.06], [5.7, 4.12, 16.95], [5.7, 1.59, 16.95], [1.43, 2.85, 17.07], [4.28, 2.85, 17.07], [2.85, 1.59, 17.19], [2.85, 4.12, 17.19], [0.0, 5.7, 18.08], [4.12, 2.85, 18.97], [1.59, 2.85, 18.97], [2.85, 4.28, 19.09], [2.85, 1.43, 19.09], [1.59, 5.7, 19.2], [4.12, 5.7, 19.2], [5.7, 2.8, 20.09], [2.84, 1.26, 20.99], [2.84, 4.44, 20.98], [4.26, 0.01, 21.12], [1.42, -0.0, 21.09], [5.69, 4.44, 21.14], [5.7, 1.23, 21.24], [2.74, 2.86, 22.11], [1.26, 5.64, 23.04], [4.42, 5.62, 23.03], [0.05, 1.39, 23.18], [-0.02, 4.2, 22.95], [4.42, 2.82, 23.16], [1.15, 2.86, 23.16], [2.78, -0.0, 24.3], [-0.28, 1.44, 25.01], [3.75, 2.37, 24.78], [2.99, 3.97, 25.1], [0.56, 0.08, 36.65], [5.7, 4.07, 34.96], [0.56, 0.08, 33.27], [5.7, 4.07, 31.57], [0.56, 0.09, 29.92], [5.72, 4.11, 28.22], [0.45, 0.17, 26.43], [1.7, 3.5, 36.65], [1.13, 1.79, 34.96], [1.7, 3.5, 33.27], [1.13, 1.79, 31.57], [1.7, 3.51, 29.92], [1.17, 1.79, 28.26], [1.69, 3.52, 26.53], [3.98, 4.64, 36.65], [3.41, 2.93, 34.96], [3.98, 4.64, 33.27], [3.41, 2.93, 31.57], [3.97, 4.64, 29.89], [3.4, 2.92, 28.22], [4.03, 4.62, 26.62], [5.13, 2.36, 36.65], [4.56, 0.65, 34.96], [5.13, 2.36, 33.27], [4.56, 0.65, 31.57], [5.13, 2.37, 29.89], [4.55, 0.62, 28.22], [5.22, 2.37, 26.74], [2.84, 1.22, 36.65], [2.27, 5.21, 34.96], [2.84, 1.22, 33.27], [2.27, 5.21, 31.57], [2.85, 1.21, 29.9], [2.22, 5.2, 28.21], [2.79, 1.15, 26.62]], "largest_force_eV_per_A": 0.074}, "notes_on_the_results": {"known_limit": "Against measurements of liquid metals on crystals with a gap, this method's works of separation did worse than predicting no change. They are those of ideal, clean faces, and can be many times the measured ones, above all on diamond, SiC and nitrides. Our DFT code often warns that a k-mesh, which is shifted off Γ, lacks the crystal's symmetry. For 107 bulk crystals with that warning, the HSE06 gaps were within 0.1 eV of VASP's. Its effect on the slabs is untested. ", "warnings": ["CoAl₂O₄'s bare levels, and so the dipole, are those of its partly filled plane, and may be far from a real surface's. So may the line-up, where the crystals hardly bond.", "Alone, the slab of CoAl₂O₄ has rearranged, moving an atom of O by 1.3 Å. Its bare levels are that slab's, and the work is measured against it."]}, "run_times": ["structure search with the learned potential PET-MAD and D3 (98 atoms): 323 s on 16 vCPUs (AMD EPYC).", "r²SCAN+rVV10 potentials and edges of a bulk crystal in our DFT code (14 atoms): 10 s on 16 vCPUs (AMD EPYC).", "HSE06 band edges of a bulk crystal in our DFT code (14 atoms): 35 s on 16 vCPUs (AMD EPYC).", "r²SCAN+rVV10 relaxation of a slab in our DFT code, 5 runs (35 to 98 atoms): 203 to 2,061 s each on 16 vCPUs (AMD EPYC, Intel Xeon).", "r²SCAN+rVV10 single point of a slab in our DFT code, 5 runs (35 to 98 atoms): 135 to 1,182 s each on 16 vCPUs (AMD EPYC, Intel Xeon)."]}